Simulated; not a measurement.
{"formula": "Cs4UO2(PO4)2", "space_group": "P4_2/nmc", "property": "orbital make-up of the electronic states", "method": {"name": "r²SCAN, with Löwdin's projections of the states", "program": "our DFT code", "known_error": "In our tests on 61 crystals, our DFT code and VASP agreed within 0.05 eV on a centre and 1 point on a share nine times in ten, but another choice of orbitals often changes a share by 10 to 60% of itself, and typically moves a centre by 0.1 eV, or by 0.3 for an early metal's d and 0.7 for a metal's p."}, "notes": ["Our DFT code projects the states on free atoms' orbitals, made orthogonal by Löwdin's method, and our own script averages over energy, so counts and shares are approximate.", "A shell's centre is the mean energy of the middle 80% of its filled states, over all its element's atoms, and its marks are the means around their 10% and 90% points. Its count includes its share of the bonds, so a formally empty shell has one too.", "What a shell has below the lowest energy that is counted, as in the 2s bands of N, O and F, is left out, so its count can be short.", "Energies are from the valence-band top, and states are counted down to −12 eV, or −17 for Cs 5p. A shell may have gaps between its marks, so its centre is a mean and needn't be a level. Weight in a distant band can pull a mark far out, and the centre too.", "In reality the 5f states of U are much changed by spin–orbit coupling and by correlation, which are left out, so their figures are only a rough guide.", "The shares of the highest filled and the lowest empty state are means over any states that are degenerate with them. Those within 0.3 eV can differ, since a flatter band nearby can outweigh that state.", "The rest of the states lies in shells that aren't named, such as most elements' outer s, or in no orbital, as between the atoms. Most metals' empty p shells aren't projected on, so their neighbours' counts and shares take in part of that weight.", "The empty d shell of Cs isn't projected on, so the other atoms' shares take in part of that weight.", "The d shell of U is wide enough to take in part of the neighbours' states, so its weight in the filled states can be too high.", "These states are calculated without spin–orbit coupling, which would split Cs 5p.", "The remaining notes are on the crystal's structure and ground state.", "Where empty 5f levels set the gap, that in r²SCAN can be far narrower than a hybrid functional's, and we haven't tested it against measurement.", "With spin–orbit coupling a gap in r²SCAN is usually too narrow, so it needn't be nearer the real one than the gap without."], "values": {"filled_shells": {"Cs 5p": {"electrons_per_atom": 5.9, "centre_eV": -6.53, "lower_mark_eV": -7.4, "upper_mark_eV": -5.2}, "U 6d": {"electrons_per_atom": 1.7, "centre_eV": -3.74, "lower_mark_eV": -6.5, "upper_mark_eV": -2.3}, "U 5f": {"electrons_per_atom": 2.5, "centre_eV": -2.15, "lower_mark_eV": -3.7, "upper_mark_eV": -0.8}, "P 3p": {"electrons_per_atom": 1.1, "centre_eV": -4.41, "lower_mark_eV": -6.1, "upper_mark_eV": -2.3}, "O 2p": {"electrons_per_atom": 4.9, "centre_eV": -2.34, "lower_mark_eV": -5.4, "upper_mark_eV": -0.3}}, "shares_within_0.3_eV_of_the_valence_band_top_percent": {"O 2p": 96, "U 5f": 1, "the rest": 3}, "shares_within_0.3_eV_of_the_conduction_band_bottom_percent": {"U 5f": 96, "O 2p": 3, "the rest": 1}, "shares_of_the_highest_filled_state_percent": {"O 2p": 97, "the rest": 2}, "shares_of_the_lowest_empty_state_percent": {"U 5f": 100}}, "structure": {"origin_choice": 2, "cell": {"a": 7.114, "c": 13.129}, "sites": [["Cs", "8g", 0.25, 0.0034, 0.5794], ["U", "2a", 0.75, 0.25, 0.75], ["P", "4d", 0.25, 0.25, 0.3276], ["O", "4c", 0.75, 0.25, 0.6116], ["O", "8g", 0.25, 0.0724, 0.8918], ["O", "8g", 0.25, 0.0738, 0.2536]], "relaxed_in": "r²SCAN", "starting_structure": "a guess, made by putting other elements into another crystal's structure, and relaxing or resizing it with learned potentials"}, "ground_state": {"method": "r²SCAN", "program": "our DFT code", "energy_above_hull_meV_per_atom": 0, "magnetic_order": "none"}, "notes_on_the_results": {"notes": ["The highest energy at which Cs 5p holds most of the states is −5.43 eV, and the next band begins 0.15 eV above that."]}, "run_times": {"this_property": ["Our DFT code, r²SCAN single point with density of states (34 atoms, 48 k-points, 320-point k-mesh for the density of states): 1.7 min on 16 vCPUs (Intel Xeon)."]}}